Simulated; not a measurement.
{"subject": "Diffusion of In along the Σ5 (310)[001] symmetric tilt boundary of Rh (fcc)", "series": ["Solutes and the host's own atoms diffusing along the Σ5 (310)[001] symmetric tilt boundary of Rh (fcc), in which the moving element changes", "Diffusion of In along grain boundaries of Rh (fcc), in which the boundary changes", "Diffusion of In along the Σ5 (310)[001] symmetric tilt boundary of metals, in which the host changes"], "method": "Plane-wave PAW r²SCAN, at a cutoff of 450 eV, with no spin–orbit coupling, zero-point energy, tunnelling or entropy. The periodic cell has 152 sites and one defect, 9.7 Å from its images. Its size is fixed, as are the atoms at its second boundary, 11.8 Å away. The perfect crystal's cell has 108 sites, and meshes that are about as dense. A learned potential proposed the defect's forms and the hops between them, some of several atoms at once, within about 4.5 Å of the boundary. An optimiser of ours then relaxed on r²SCAN's forces the forms that might be lowest, and the forms and saddles of the lowest routes, aiming at 0.03 eV/Å, on 4 k-points and with a Gaussian smearing of 0.25 eV. Those runs had no spin. It passed by those of the host's hops that the potential, corrected by the case's DFT results, put about 0.3 eV or more under their route's top. Hops in which atoms pass from site to site in a ring round the cell were left out. Each relaxed hop was traced from end to end, in steps that move no atom by more than about 1 Å, so a short one may have no points but its ends and its top. No frequencies were calculated. Each energy is a single point on 28 k-points, with a search for lower electronic states, extrapolated from a smearing of 0.15 eV. There the program solves a few k-points and interpolates to the rest, and the search's trials take a coarser mesh. The other methods are such single points on r²SCAN's deciding structures, on 28 k-points, scaled to their own volume of Rh: PBEsol (360 eV, lengths × 0.9943) and RPBE (360 eV, lengths × 1.0142). Lengths, charges and moments are r²SCAN's. A route is a chain of hops that carries In on without end, at least partly along the named direction, and its migration barrier is its highest point over that defect's lowest form. A guest and its vacancy or extra atom travel together, within about half the cell's width, so routes on which they part are left out. Each activation energy counts from the lowest state in its own cell, so where the boundary binds the mover it can have a higher one than the crystal and still carry more. An activation energy adds the cost of forming that defect from the lowest state of In in the same cell, with the host's atoms taken from or given to the perfect crystal.", "known_errors": "In random cases without a gap, a second search, twice as hard and on another potential, changed the easiest direction's value by 0.03 eV on average (2% of the mean value), and by over 0.1 eV in 4 of 32, and the other direction's by 0.02 eV on average (1% of the mean value), and by over 0.1 eV in 3 of 32. In tests, mostly of metals' grain boundaries, a new search in a cell of about twice the area changed the easiest direction's value by 0.15 eV on average (8% of the mean value), and by over 0.1 eV in 7 of 12, and the other direction's by 0.13 eV on average (6% of the mean value), and by over 0.1 eV in 3 of 11. One ordered boundary or interface at 0 K isn't a real one, which is more disordered and has many routes.", "lab_check": "This sort missed its lab check, of activation energies in metals. Differences between guests in one metal were off by 0.41 eV, or 148% of their measured size. Differences between metals' self-diffusion were off by 0.50 eV, or 54% of their measured size. Most guests' measurements are of the triple product, which includes segregation, and were compared with the route's top over the guest in the perfect crystal. The median of three of our higher-energy boundaries stood for a polycrystal. Each was taken in its easiest direction, though a real polycrystal needs the harder ones too.", "clean_boundary": {"method": "r²SCAN", "crystal": "fcc", "sigma": 5, "disorientation_deg": 36.87, "energy_J_m2": 1.458, "excess_volume_A": 0.35, "work_of_separation_J_m2": 4.14, "roomiest_hole_radius_A": 2.08, "roomiest_hole_radius_in_the_bulk_A": 1.9, "repeat_in_coincidence_cells": 1, "found_by": "A search of 3,467 trials on interatomic potentials, ranked by the learned PET-MAD, varied the grains' slide, the boundary's number of atoms and its repeat, at the crystal's composition. r²SCAN relaxed the lowest candidates, and this is the lowest of those that ended soundly, or the simplest that ties with it."}, "doubts": ["Some of these results are doubtful; see the notes after them."], "in_the_perfect_crystal": [{"defect": "In on a site", "searched": {"PET-MAD": {"starts": 5, "forms": 1}, "r²SCAN": {"forms": 1}}, "forms": [{"form": "A", "In": {"neighbours_A": {"Rh": [2.73, 2.74, 2.74, 2.74, 2.74, 2.74, 2.74, 2.74, 2.74, 2.74, 2.74, 2.74]}, "next_atom_beyond_those_A": 3.79, "Voronoi_volume_A3": 14.5, "from_the_nearest_Rh_site_A": 0.0, "Bader_charge_e": 0.82}, "over_the_lowest_form_eV": {"r²SCAN": 0.0}}], "lowest_form_over_the_lowest_state_of_In_here_eV": {"r²SCAN": 0.0, "PBEsol": 0.0, "RPBE": 0.0}}, {"defect": "In in place of Rh, with one Rh vacancy", "searched": {"PET-MAD": {"starts": 20, "forms": 4, "paths": 9}, "r²SCAN": {"forms": 2, "paths": 2, "further_tops_looked_at": 1}}, "forms": [{"form": "A", "In": {"neighbours_A": {"Rh": [2.68, 2.68, 2.68, 2.68, 2.73, 2.73, 2.8, 2.8, 2.8, 2.8, 2.86]}, "next_atom_beyond_those_A": 3.65, "Voronoi_volume_A3": 15.9, "from_the_nearest_Rh_site_A": 0.16, "Bader_charge_e": 0.79}, "emptiest_Rh_site_before_it_was_emptied": {"neighbours_A": {"Rh": [2.69, 2.69, 2.69, 2.69, 2.69, 2.69, 2.69, 2.69, 2.69, 2.69, 2.69, 2.69]}, "next_atom_beyond_those_A": 3.8, "Voronoi_volume_A3": 13.7}, "nearest_atom_to_that_site_now_A": 2.53, "In_to_that_A": 2.53, "over_the_lowest_form_eV": {"r²SCAN": 0.0}}, {"form": "B", "In": {"neighbours_A": {"Rh": [2.73, 2.73, 2.73, 2.73, 2.74, 2.74, 2.74, 2.74, 2.74, 2.74, 2.76, 2.76]}, "next_atom_beyond_those_A": 3.78, "Voronoi_volume_A3": 14.5, "from_the_nearest_Rh_site_A": 0.01, "Bader_charge_e": 0.81}, "emptiest_Rh_site_before_it_was_emptied": {"neighbours_A": {"Rh": [2.69, 2.69, 2.69, 2.69, 2.69, 2.69, 2.69, 2.69, 2.69, 2.69, 2.69, 2.69]}, "next_atom_beyond_those_A": 3.8, "Voronoi_volume_A3": 13.7}, "nearest_atom_to_that_site_now_A": 2.6, "In_to_that_A": 4.64, "over_the_lowest_form_eV": {"r²SCAN": 0.25}}], "lowest_form_over_the_lowest_state_of_In_here_eV": {"r²SCAN": 1.55, "PBEsol": 1.74, "RPBE": 1.43}, "main_hops": [{"hop": 1, "between_forms": ["A", "A"], "atoms_that_move_A": [["In", 2.37]], "In_at_the_top": {"neighbours_A": {"Rh": [2.51, 2.51, 2.51, 2.51, 2.97, 2.97, 2.97, 2.97]}, "next_atom_beyond_those_A": 3.53, "Voronoi_volume_A3": 17.9, "Bader_charge_e": 0.83}, "top_over_its_two_ends_eV": {"r²SCAN": [0.83, 0.83]}, "top_over_the_lowest_form_eV": {"r²SCAN": 0.83}}, {"hop": 2, "between_forms": ["A", "B"], "atoms_that_move_A": [["Rh", 2.57]], "Rh_at_the_top": {"neighbours_A": {"Rh": [2.46, 2.46, 2.46, 2.47]}, "next_atom_beyond_those_A": 2.9, "Voronoi_volume_A3": 17.2, "Bader_charge_e": 0.06}, "top_over_its_two_ends_eV": {"r²SCAN": [1.88, 1.63]}, "top_over_the_lowest_form_eV": {"r²SCAN": 1.88}}], "lowest_route_in_any_direction": {"hops_in_a_repeat": 7, "repeat_A": 2.69, "highest_hop": 2, "migration_barrier_eV": {"r²SCAN": 1.88, "PBEsol": 2.02, "RPBE": 1.74}}}, {"defect": "In as an interstitial, or on a site beside an interstitial Rh atom", "not_calculated": "The learned potential put this defect's forms, and any routes that it found, over 1 eV above another's."}], "at_the_boundary": [{"defect": "In on a site", "searched": {"PET-MAD": {"starts": 23, "forms": 7}, "r²SCAN": {"forms": 1}}, "forms": [{"form": "A", "In": {"height_A": 0.75, "neighbours_A": {"Rh": [2.72, 2.72, 2.74, 2.75, 2.86, 2.88, 2.88, 2.9, 2.9, 2.99, 3.1, 3.33, 3.33, 3.38]}, "next_atom_beyond_those_A": 3.61, "Voronoi_volume_A3": 17.1, "from_the_nearest_Rh_site_A": 0.26, "Bader_charge_e": 0.82}, "over_the_lowest_form_eV": {"r²SCAN": 0.0}}], "lowest_form_over_the_lowest_state_of_In_here_eV": {"r²SCAN": 0.0, "PBEsol": 0.0, "RPBE": 0.0}}, {"defect": "In in place of Rh, with one Rh vacancy", "searched": {"PET-MAD": {"starts": 167, "forms": 136, "paths": 359}, "r²SCAN": {"forms": 14, "paths": 12, "further_tops_looked_at": 16}}, "forms": [{"form": "A", "In": {"height_A": 0.0, "neighbours_A": {"Rh": [2.68, 2.68, 2.75, 2.8, 2.8, 2.96, 2.96, 3.02, 3.05]}, "next_atom_beyond_those_A": 3.35, "Voronoi_volume_A3": 19.0, "from_the_nearest_Rh_site_A": 0.63, "Bader_charge_e": 0.73}, "emptiest_Rh_site_before_it_was_emptied": {"height_A": 1.77, "neighbours_A": {"Rh": [2.45, 2.6, 2.63, 2.63, 2.64, 2.64, 2.67, 2.67, 2.72, 2.72]}, "next_atom_beyond_those_A": 3.56, "Voronoi_volume_A3": 14.3}, "nearest_atom_to_that_site_now_A": 1.82, "In_to_that_A": 1.82, "over_the_lowest_form_eV": {"r²SCAN": 0.0}}, {"form": "B", "In": {"height_A": 0.54, "neighbours_A": {"Rh": [2.7, 2.7, 2.71, 2.85, 2.88, 2.9, 3.02, 3.04, 3.07, 3.1, 3.19, 3.31]}, "next_atom_beyond_those_A": 3.39, "Voronoi_volume_A3": 18.4, "from_the_nearest_Rh_site_A": 0.5, "Bader_charge_e": 0.79}, "emptiest_Rh_site_before_it_was_emptied": {"height_A": 0.58, "neighbours_A": {"Rh": [2.45, 2.59, 2.59, 2.6, 2.61, 2.7, 2.7, 2.72, 2.72]}, "next_atom_beyond_those_A": 3.22, "Voronoi_volume_A3": 14.4}, "nearest_atom_to_that_site_now_A": 2.28, "In_to_that_A": 2.28, "over_the_lowest_form_eV": {"r²SCAN": 0.14}}, {"form": "C", "In": {"height_A": 0.61, "neighbours_A": {"Rh": [2.68, 2.73, 2.73, 2.82, 2.86, 2.92, 2.94, 3.02, 3.05, 3.1, 3.2, 3.23, 3.27]}, "next_atom_beyond_those_A": 3.57, "Voronoi_volume_A3": 18.3, "from_the_nearest_Rh_site_A": 0.56, "Bader_charge_e": 0.79}, "emptiest_Rh_site_before_it_was_emptied": {"height_A": 0.58, "neighbours_A": {"Rh": [2.45, 2.59, 2.59, 2.6, 2.61, 2.7, 2.7, 2.72, 2.72]}, "next_atom_beyond_those_A": 3.22, "Voronoi_volume_A3": 14.4}, "nearest_atom_to_that_site_now_A": 2.3, "In_to_that_A": 2.3, "over_the_lowest_form_eV": {"r²SCAN": 0.18}}, {"form": "D", "In": {"height_A": 0.44, "neighbours_A": {"Rh": [2.51, 2.62, 2.65, 2.77, 2.78, 2.8, 2.82, 2.99, 3.04]}, "next_atom_beyond_those_A": 3.36, "Voronoi_volume_A3": 18.4, "from_the_nearest_Rh_site_A": 0.3, "Bader_charge_e": 0.71}, "emptiest_Rh_site_before_it_was_emptied": {"height_A": 0.99, "neighbours_A": {"Rh": [2.7, 2.7, 2.72, 2.72, 2.72, 2.72, 2.73, 2.73, 2.73, 2.77]}, "next_atom_beyond_those_A": 3.31, "Voronoi_volume_A3": 16.0}, "nearest_atom_to_that_site_now_A": 2.41, "In_to_that_A": 2.41, "over_the_lowest_form_eV": {"r²SCAN": 0.73}}, {"form": "E", "In": {"height_A": 0.48, "neighbours_A": {"Rh": [2.49, 2.63, 2.66, 2.73, 2.75, 2.78, 2.8, 2.87, 2.89, 3.2, 3.24]}, "next_atom_beyond_those_A": 3.7, "Voronoi_volume_A3": 16.2, "from_the_nearest_Rh_site_A": 0.16, "Bader_charge_e": 0.71}, "emptiest_Rh_site_before_it_was_emptied": {"height_A": 0.58, "neighbours_A": {"Rh": [2.45, 2.59, 2.59, 2.6, 2.61, 2.7, 2.7, 2.72, 2.72]}, "next_atom_beyond_those_A": 3.22, "Voronoi_volume_A3": 14.4}, "nearest_atom_to_that_site_now_A": 2.01, "In_to_that_A": 4.84, "host_atoms_well_off_their_sites": 1, "over_the_lowest_form_eV": {"r²SCAN": 0.9}}, {"form": "F", "In": {"height_A": 0.56, "neighbours_A": {"Rh": [2.52, 2.66, 2.67, 2.69, 2.69, 2.76, 2.77, 2.79, 2.8, 3.19, 3.22]}, "next_atom_beyond_those_A": 3.7, "Voronoi_volume_A3": 15.6, "from_the_nearest_Rh_site_A": 0.03, "Bader_charge_e": 0.67}, "emptiest_Rh_site_before_it_was_emptied": {"height_A": 0.58, "neighbours_A": {"Rh": [2.45, 2.59, 2.59, 2.6, 2.61, 2.7, 2.7, 2.72, 2.72]}, "next_atom_beyond_those_A": 3.22, "Voronoi_volume_A3": 14.4}, "nearest_atom_to_that_site_now_A": 2.28, "In_to_that_A": 3.79, "over_the_lowest_form_eV": {"r²SCAN": 0.96}}], "lowest_form_over_the_lowest_state_of_In_here_eV": {"r²SCAN": 0.97, "PBEsol": 1.03, "RPBE": 0.86}, "main_hops": [{"hop": 1, "between_forms": ["B", "D"], "atoms_that_move_A": [["In", 1.99]], "In_at_the_top": {"height_A": 0.26, "neighbours_A": {"Rh": [2.49, 2.58, 2.65, 2.77, 2.84, 2.86, 3.06, 3.06]}, "next_atom_beyond_those_A": 3.27, "Voronoi_volume_A3": 19.1, "Bader_charge_e": 0.74}, "top_over_its_two_ends_eV": {"r²SCAN": [0.62, 0.03]}, "top_over_the_lowest_form_eV": {"r²SCAN": 0.76}}, {"hop": 2, "between_forms": ["C", "E"], "atoms_that_move_A": [["Rh", 2.61], ["In", 2.42], ["Rh", 0.92]], "In_at_the_top": {"height_A": 0.58, "neighbours_A": {"Rh": [2.55, 2.57, 2.6, 2.72, 2.75, 2.76, 2.95, 3.05]}, "next_atom_beyond_those_A": 3.24, "Voronoi_volume_A3": 17.3, "Bader_charge_e": 0.76}, "top_over_its_two_ends_eV": {"r²SCAN": [1.09, 0.36]}, "top_over_the_lowest_form_eV": {"r²SCAN": 1.26}}, {"hop": 3, "between_forms": ["E", "A"], "atoms_that_move_A": [["Rh", 2.51], ["Rh", 2.41]], "Rh_at_the_top": {"height_A": 1.75, "neighbours_A": {"Rh": [2.47, 2.48, 2.54, 2.64, 2.74, 2.79, 3.02, 3.07], "In": [2.55]}, "next_atom_beyond_those_A": 3.14, "Voronoi_volume_A3": 15.4, "Bader_charge_e": -0.13}, "top_over_its_two_ends_eV": {"r²SCAN": [0.39, 1.29]}, "top_over_the_lowest_form_eV": {"r²SCAN": 1.29}}, {"hop": 4, "between_forms": ["one that isn't listed", "F"], "atoms_that_move_A": [["Rh", 2.67]], "Rh_at_the_top": {"height_A": 0.56, "neighbours_A": {"Rh": [2.45, 2.52, 2.57, 2.63, 2.72, 2.82], "In": [2.94]}, "next_atom_beyond_those_A": 3.15, "Voronoi_volume_A3": 18.2, "Bader_charge_e": -0.03}, "top_over_the_lowest_form_eV": {"r²SCAN": 1.42}}, {"hop": 5, "between_forms": ["D", "F"], "atoms_that_move_A": [["Rh", 2.66]], "Rh_at_the_top": {"height_A": 0.06, "neighbours_A": {"Rh": [2.41, 2.55, 2.58, 2.62, 2.86, 2.87], "In": [2.9]}, "next_atom_beyond_those_A": 3.14, "Voronoi_volume_A3": 18.4, "Bader_charge_e": -0.02}, "top_over_its_two_ends_eV": {"r²SCAN": [0.78, 0.56]}, "top_over_the_lowest_form_eV": {"r²SCAN": 1.51}}], "lowest_route_along_[001]": {"hops_in_a_repeat": 6, "repeat_A": {"[001]": 3.8, "[1-30]": 0.0}, "highest_hop": 3, "migration_barrier_eV": {"r²SCAN": 1.29, "PBEsol": 1.44, "RPBE": 1.22}}, "lowest_route_along_[1-30]": {"hops_in_a_repeat": 12, "repeat_A": {"[001]": 0.0, "[1-30]": 6.01}, "highest_hop": 5, "migration_barrier_eV": {"r²SCAN": 1.51, "PBEsol": 1.65, "RPBE": 1.41}}}, {"defect": "In as an interstitial, or on a site beside an interstitial Rh atom", "searched": {"PET-MAD": {"starts": 142, "forms": 54, "paths": 546}, "r²SCAN": {"forms": 9, "paths": 5, "further_tops_looked_at": 2}}, "forms": [{"form": "A", "In": {"height_A": 2.54, "neighbours_A": {"Rh": [2.75, 2.76, 2.76, 2.82, 2.82, 2.82, 2.82, 2.92, 2.96, 2.96, 3.04, 3.17, 3.17]}, "next_atom_beyond_those_A": 3.67, "Voronoi_volume_A3": 17.0, "from_the_nearest_Rh_site_A": 0.37, "Bader_charge_e": 0.84}, "Rh_atom_farthest_off_a_site": {"height_A": 1.15, "neighbours_A": {"Rh": [2.44, 2.49, 2.55, 2.56, 2.58, 2.7, 2.72, 2.78, 3.03], "In": [2.82]}, "next_atom_beyond_those_A": 3.31, "Voronoi_volume_A3": 14.5, "from_the_nearest_Rh_site_A": 1.53}, "In_to_that_A": 2.82, "host_atoms_well_off_their_sites": 4, "over_the_lowest_form_eV": {"r²SCAN": 0.0}}, {"form": "B", "In": {"height_A": 0.45, "neighbours_A": {"Rh": [2.75, 2.75, 2.75, 2.82, 2.82, 2.83, 2.83, 2.93, 2.97, 2.97, 3.04, 3.16, 3.17]}, "next_atom_beyond_those_A": 3.67, "Voronoi_volume_A3": 17.1, "from_the_nearest_Rh_site_A": 0.69, "Bader_charge_e": 0.84}, "Rh_atom_farthest_off_a_site": {"height_A": 1.17, "neighbours_A": {"Rh": [2.47, 2.55, 2.57, 2.58, 2.6, 2.6, 2.68, 2.68, 2.68, 2.84]}, "next_atom_beyond_those_A": 3.55, "Voronoi_volume_A3": 14.0, "from_the_nearest_Rh_site_A": 1.72}, "In_to_that_A": 4.49, "host_atoms_well_off_their_sites": 8, "over_the_lowest_form_eV": {"r²SCAN": 0.01}}, {"form": "C", "In": {"height_A": 0.69, "neighbours_A": {"Rh": [2.71, 2.74, 2.76, 2.83, 2.84, 2.89, 2.9, 2.94, 3.0, 3.07, 3.13, 3.18, 3.26, 3.33]}, "next_atom_beyond_those_A": 3.64, "Voronoi_volume_A3": 17.5, "from_the_nearest_Rh_site_A": 0.36, "Bader_charge_e": 0.83}, "Rh_atom_farthest_off_a_site": {"height_A": 1.22, "neighbours_A": {"Rh": [2.46, 2.48, 2.49, 2.53, 2.6, 2.67, 2.67, 2.83, 2.85, 3.01]}, "next_atom_beyond_those_A": 3.43, "Voronoi_volume_A3": 14.4, "from_the_nearest_Rh_site_A": 1.51}, "In_to_that_A": 4.71, "host_atoms_well_off_their_sites": 4, "over_the_lowest_form_eV": {"r²SCAN": 0.07}}, {"form": "D", "In": {"height_A": 1.58, "neighbours_A": {"Rh": [2.59, 2.65, 2.74, 2.74, 2.76, 2.77, 2.79, 2.8, 2.8, 2.83]}, "next_atom_beyond_those_A": 3.39, "Voronoi_volume_A3": 16.1, "from_the_nearest_Rh_site_A": 0.19, "Bader_charge_e": 0.78}, "Rh_atom_farthest_off_a_site": {"height_A": 1.24, "neighbours_A": {"Rh": [2.47, 2.47, 2.5, 2.54, 2.62, 2.66, 2.68, 2.77, 2.81]}, "next_atom_beyond_those_A": 3.12, "Voronoi_volume_A3": 14.4, "from_the_nearest_Rh_site_A": 1.49}, "In_to_that_A": 4.57, "host_atoms_well_off_their_sites": 4, "over_the_lowest_form_eV": {"r²SCAN": 0.45}}, {"form": "E", "In": {"height_A": 0.39, "neighbours_A": {"Rh": [2.56, 2.61, 2.62, 2.74, 2.83, 2.86, 2.86, 2.94, 2.97, 2.97, 3.12, 3.12]}, "next_atom_beyond_those_A": 3.44, "Voronoi_volume_A3": 16.2, "from_the_nearest_Rh_site_A": 0.84, "Bader_charge_e": 0.83}, "Rh_atom_farthest_off_a_site": {"height_A": 0.66, "neighbours_A": {"Rh": [2.36, 2.45, 2.45, 2.46, 2.59, 2.59, 2.8, 2.81, 2.9], "In": [2.56]}, "next_atom_beyond_those_A": 3.21, "Voronoi_volume_A3": 12.9, "from_the_nearest_Rh_site_A": 1.96}, "In_to_that_A": 2.56, "host_atoms_well_off_their_sites": 1, "over_the_lowest_form_eV": {"r²SCAN": 0.58}}, {"form": "F", "In": {"height_A": 1.25, "neighbours_A": {"Rh": [2.52, 2.54, 2.59, 2.61, 2.7, 2.75, 2.83, 2.86, 2.88, 3.15]}, "next_atom_beyond_those_A": 3.46, "Voronoi_volume_A3": 15.7, "from_the_nearest_Rh_site_A": 1.41, "Bader_charge_e": 0.75}, "Rh_atom_farthest_off_a_site": {"height_A": 1.13, "neighbours_A": {"Rh": [2.47, 2.52, 2.52, 2.52, 2.55, 2.7, 2.8, 2.96, 3.03], "In": [2.75]}, "next_atom_beyond_those_A": 3.28, "Voronoi_volume_A3": 14.6, "from_the_nearest_Rh_site_A": 1.61}, "In_to_that_A": 2.75, "host_atoms_well_off_their_sites": 3, "over_the_lowest_form_eV": {"r²SCAN": 0.59}}], "lowest_form_over_the_lowest_state_of_In_here_eV": {"r²SCAN": 0.93, "PBEsol": 1.02, "RPBE": 0.85}, "main_hops": [{"hop": 1, "between_forms": ["F", "F"], "atoms_that_move_A": [["Rh", 1.53], ["Rh", 1.53], ["In", 1.23], ["Rh", 1.17], ["Rh", 1.17]], "In_at_the_top": {"height_A": 1.18, "neighbours_A": {"Rh": [2.54, 2.55, 2.57, 2.63, 2.8, 2.81, 2.81, 2.84, 3.05, 3.06, 3.08]}, "next_atom_beyond_those_A": 3.34, "Voronoi_volume_A3": 15.8, "Bader_charge_e": 0.76}, "top_over_its_two_ends_eV": {"r²SCAN": [0.43, 0.43]}, "top_over_the_lowest_form_eV": {"r²SCAN": 1.02}}, {"hop": 2, "between_forms": ["D", "F"], "atoms_that_move_A": [["Rh", 1.72], ["Rh", 1.65], ["Rh", 1.47], ["In", 1.36], ["Rh", 1.24], ["Rh", 1.21], ["Rh", 1.2]], "In_at_the_top": {"height_A": 1.52, "neighbours_A": {"Rh": [2.52, 2.54, 2.56, 2.58, 2.65, 2.66, 2.79, 2.96, 3.05, 3.06]}, "next_atom_beyond_those_A": 3.24, "Voronoi_volume_A3": 15.2, "Bader_charge_e": 0.77}, "top_over_its_two_ends_eV": {"r²SCAN": [0.6, 0.46]}, "top_over_the_lowest_form_eV": {"r²SCAN": 1.05}}, {"hop": 3, "between_forms": ["F", "E"], "atoms_that_move_A": [["Rh", 2.01], ["In", 1.99], ["Rh", 1.59], ["Rh", 1.31], ["Rh", 1.27]], "In_at_the_top": {"height_A": 0.31, "neighbours_A": {"Rh": [2.5, 2.56, 2.56, 2.6, 2.6, 2.62, 2.67, 2.9, 2.93, 2.93, 3.25]}, "next_atom_beyond_those_A": 3.66, "Voronoi_volume_A3": 14.6, "Bader_charge_e": 0.74}, "top_over_its_two_ends_eV": {"r²SCAN": [0.68, 0.68]}, "top_over_the_lowest_form_eV": {"r²SCAN": 1.27}}], "lowest_route_along_[001]": {"hops_in_a_repeat": 3, "repeat_A": {"[001]": 3.8, "[1-30]": 0.0}, "highest_hop": 2, "migration_barrier_eV": {"r²SCAN": 1.05, "PBEsol": 1.07, "RPBE": 0.98}}, "lowest_route_along_[1-30]": {"hops_in_a_repeat": 8, "repeat_A": {"[001]": 0.0, "[1-30]": 6.01}, "highest_hop": 3, "migration_barrier_eV": {"r²SCAN": 1.27, "PBEsol": 1.35, "RPBE": 1.22}}}], "result": {"in the perfect crystal": {"carried_in_r²SCAN_by": "In in place of Rh, with one Rh vacancy", "activation_energy_eV": {"r²SCAN": 3.43, "PBEsol": 3.76, "RPBE": 3.17}}, "along [001]": {"carried_in_r²SCAN_by": "In as an interstitial, or on a site beside an interstitial Rh atom", "activation_energy_eV": {"r²SCAN": 1.98, "PBEsol": 2.09, "RPBE": 1.84}}, "along [1-30]": {"carried_in_r²SCAN_by": "In as an interstitial, or on a site beside an interstitial Rh atom", "activation_energy_eV": {"r²SCAN": 2.2, "PBEsol": 2.36, "RPBE": 2.07}}, "segregation_energy_eV_negative_if_bound": {"r²SCAN": -0.68, "PBEsol": -0.77, "RPBE": -0.68}, "easiest_top_over_the_lowest_state_in_the_perfect_crystal_eV": {"r²SCAN": 1.3, "PBEsol": 1.31, "RPBE": 1.16}, "easiest_direction_less_the_perfect_crystal_eV": {"r²SCAN": -1.45, "PBEsol": -1.68, "RPBE": -1.33}, "agreement": "The methods agree on the sign. In r²SCAN, PBEsol and RPBE the activation energy is lower along the boundary. They span 0.35 eV, or 21% of the largest.", "with_the_segregation_energy_counted": {"about": "That difference plus the segregation energy is the change in the activation energy of the flux of In, while it's dilute and in equilibrium with the perfect crystal. A strongly bound one soon fills its sites, and then gains less.", "easiest_direction_less_the_perfect_crystal_eV": {"r²SCAN": -2.13, "PBEsol": -2.45, "RPBE": -2.01}, "agreement": "The methods agree on the sign. In r²SCAN, PBEsol and RPBE that flux has a lower activation energy along the boundary. They span 0.44 eV, or 18% of the largest."}, "log10_rates": {"about": "The common logarithm of (kT/h) exp(−E/kT), per second, with that activation energy as E. The prefactor is assumed, and entropies and correlation are left out, so it may be off by a few powers of ten.", "at_100_C": {"easiest direction": {"r²SCAN": -13.9, "PBEsol": -15.3, "RPBE": -12.0, "spread": 3.3}, "perfect crystal": {"r²SCAN": -33.4, "PBEsol": -37.9, "RPBE": -29.9, "spread": 8.0}}, "at_400_C": {"easiest direction": {"r²SCAN": -1.7, "PBEsol": -2.5, "RPBE": -0.6, "spread": 1.9}, "perfect crystal": {"r²SCAN": -12.5, "PBEsol": -15.0, "RPBE": -10.6, "spread": 4.4}}}}, "structures": {"of": "In as an interstitial, or on a site beside an interstitial Rh atom, at the boundary, relaxed in r²SCAN", "cell_A": [[7.6012, 6.0093, 0.0], [-7.6012, 6.0093, 0.0], [0.0, 0.0, 23.541]], "boundary_at_z_A": 11.77, "symbols": "Rh Rh Rh Rh Rh Rh Rh Rh Rh Rh Rh Rh Rh Rh Rh Rh Rh Rh Rh Rh Rh Rh Rh Rh Rh Rh Rh Rh Rh Rh Rh Rh Rh Rh Rh Rh Rh Rh Rh Rh Rh Rh Rh Rh Rh Rh Rh Rh Rh Rh Rh Rh Rh Rh Rh Rh Rh Rh Rh Rh Rh Rh Rh Rh Rh Rh Rh Rh Rh Rh Rh Rh Rh Rh Rh Rh Rh Rh Rh Rh Rh Rh Rh Rh Rh Rh Rh Rh Rh Rh Rh Rh Rh Rh Rh Rh Rh Rh Rh Rh Rh Rh Rh Rh Rh Rh Rh Rh Rh Rh Rh Rh Rh Rh Rh Rh Rh Rh Rh Rh Rh Rh Rh Rh Rh Rh Rh Rh Rh Rh Rh Rh Rh Rh Rh Rh Rh Rh Rh Rh Rh Rh Rh Rh Rh Rh Rh Rh Rh Rh Rh Rh In", "lowest_form_A": [[-1.9, 8.8, 0.58], [-3.8, 6.89, 0.99], [-1.9, 11.11, 1.77], [-1.9, 8.11, 21.77], [-3.8, 9.9, 22.55], [-1.9, 11.8, 22.96], [1.9, 2.79, 0.58], [0.0, 0.88, 0.99], [1.9, 5.11, 1.77], [1.9, 2.1, 21.77], [0.0, 3.89, 22.55], [1.9, 5.79, 22.96], [1.9, 8.8, 0.58], [0.0, 6.89, 0.99], [1.9, 11.11, 1.77], [1.9, 8.11, 21.77], [0.0, 9.9, 22.55], [1.9, 11.8, 22.96], [5.7, 8.8, 0.58], [3.8, 6.89, 0.99], [5.7, 11.11, 1.77], [5.7, 8.11, 21.77], [3.8, 9.9, 22.55], [5.7, 11.8, 22.96], [-3.8, 9.31, 2.24], [-1.9, 7.51, 2.84], [-3.8, 11.7, 3.47], [-1.9, 9.89, 4.08], [-3.81, 8.11, 4.64], [-1.9, 6.32, 5.24], [-3.79, 10.51, 5.86], [-1.9, 8.69, 6.45], [-3.82, 6.9, 7.0], [-1.9, 11.12, 7.66], [-3.81, 9.26, 8.23], [-1.9, 7.44, 8.84], [-3.81, 11.65, 9.5], [-1.9, 9.78, 9.91], [-3.79, 8.06, 10.77], [-1.9, 6.01, 11.12], [-1.9, 9.23, 12.34], [-3.83, 11.08, 12.86], [-1.9, 6.91, 13.5], [-3.8, 8.7, 14.06], [-1.9, 10.49, 14.66], [-3.8, 6.32, 15.3], [-1.9, 8.11, 15.89], [-3.8, 9.91, 16.48], [-1.9, 11.71, 17.06], [-3.8, 7.51, 17.69], [-1.9, 9.32, 18.29], [-3.8, 11.11, 18.87], [-1.9, 6.9, 19.46], [-3.8, 8.7, 20.08], [-1.9, 10.52, 20.7], [-3.8, 6.31, 21.3], [-0.0, 3.3, 2.26], [1.9, 1.5, 2.83], [0.01, 5.7, 3.46], [1.9, 3.88, 4.08], [-0.01, 2.09, 4.67], [1.89, 0.3, 5.22], [0.0, 4.5, 5.84], [1.91, 2.68, 6.46], [-0.02, 0.89, 7.09], [1.94, 5.11, 7.6], [0.05, 3.33, 8.17], [1.83, 1.45, 8.92], [0.02, 5.79, 9.34], [1.98, 3.84, 9.95], [-0.51, 3.72, 10.62], [2.03, 0.04, 11.2], [1.92, 3.25, 12.36], [-0.02, 5.14, 12.87], [1.91, 0.91, 13.54], [0.04, 2.72, 14.14], [1.89, 4.51, 14.69], [0.0, 0.3, 15.29], [1.92, 2.11, 15.92], [0.0, 3.91, 16.52], [1.89, 5.7, 17.08], [0.0, 1.5, 17.68], [1.9, 3.31, 18.31], [-0.0, 5.11, 18.9], [1.9, 0.88, 19.45], [-0.0, 2.69, 20.08], [1.9, 4.51, 20.7], [-0.0, 0.29, 21.28], [0.0, 9.31, 2.24], [1.91, 7.51, 2.83], [-0.0, 11.7, 3.47], [1.9, 9.89, 4.08], [0.0, 8.11, 4.64], [1.91, 6.31, 5.22], [-0.02, 10.51, 5.86], [1.89, 8.69, 6.46], [0.01, 6.9, 7.0], [1.86, 11.12, 7.6], [0.0, 9.26, 8.23], [1.96, 7.46, 8.92], [0.0, 11.65, 9.5], [1.82, 9.84, 9.95], [-0.01, 8.06, 10.76], [1.76, 6.05, 11.2], [1.88, 9.26, 12.36], [0.02, 11.08, 12.87], [1.88, 6.92, 13.54], [-0.0, 8.7, 14.07], [1.9, 10.52, 14.69], [-0.01, 6.32, 15.3], [1.88, 8.12, 15.92], [-0.01, 9.91, 16.48], [1.91, 11.71, 17.08], [-0.01, 7.51, 17.69], [1.9, 9.32, 18.31], [-0.0, 11.11, 18.87], [1.9, 6.89, 19.45], [-0.0, 8.7, 20.08], [1.9, 10.52, 20.7], [0.0, 6.31, 21.3], [3.8, 9.31, 2.26], [5.7, 7.51, 2.84], [3.79, 11.71, 3.46], [5.7, 9.9, 4.09], [3.81, 8.1, 4.67], [5.7, 6.31, 5.26], [3.8, 10.51, 5.84], [5.7, 8.7, 6.48], [3.81, 6.9, 7.09], [5.7, 11.08, 7.62], [3.74, 9.34, 8.17], [0.01, 1.48, 11.75], [3.77, 11.81, 9.34], [4.31, 9.74, 10.62], [3.78, 7.5, 11.75], [5.7, 5.85, 11.26], [5.7, 9.24, 12.57], [3.81, 11.15, 12.87], [5.7, 6.88, 13.58], [3.76, 8.73, 14.14], [5.7, 10.53, 14.75], [3.79, 6.31, 15.29], [5.7, 8.12, 15.93], [3.79, 9.92, 16.52], [5.7, 11.71, 17.1], [3.79, 7.5, 17.68], [5.7, 9.31, 18.31], [3.8, 11.12, 18.9], [5.7, 6.89, 19.45], [3.8, 8.7, 20.08], [5.7, 10.52, 20.7], [3.8, 6.3, 21.28], [5.7, 7.7, 9.23]], "top_of_the_easiest_route_A": [[-1.9, 8.8, 0.58], [-3.8, 6.89, 0.99], [-1.9, 11.11, 1.77], [-1.9, 8.11, 21.77], [-3.8, 9.9, 22.55], [-1.9, 11.8, 22.96], [1.9, 2.79, 0.58], [0.0, 0.88, 0.99], [1.9, 5.11, 1.77], [1.9, 2.1, 21.77], [0.0, 3.89, 22.55], [1.9, 5.79, 22.96], [1.9, 8.8, 0.58], [0.0, 6.89, 0.99], [1.9, 11.11, 1.77], [1.9, 8.11, 21.77], [0.0, 9.9, 22.55], [1.9, 11.8, 22.96], [5.7, 8.8, 0.58], [3.8, 6.89, 0.99], [5.7, 11.11, 1.77], [5.7, 8.11, 21.77], [3.8, 9.9, 22.55], [5.7, 11.8, 22.96], [-3.8, 9.31, 2.26], [-1.9, 7.52, 2.84], [-3.8, 11.72, 3.46], [-1.9, 9.91, 4.1], [-3.8, 8.11, 4.67], [-1.9, 6.32, 5.25], [-3.8, 10.55, 5.84], [-1.9, 8.72, 6.5], [-3.79, 6.93, 7.1], [-1.88, 11.13, 7.62], [-3.8, 9.38, 8.16], [-1.96, 7.58, 9.05], [0.03, 7.8, 11.15], [-3.67, 9.37, 10.63], [-1.83, 5.98, 11.22], [-1.92, 9.18, 12.55], [-3.78, 11.11, 12.79], [-3.82, 7.36, 11.92], [-3.86, 8.71, 14.17], [-1.91, 10.48, 14.73], [-3.81, 6.27, 15.29], [-1.9, 8.09, 15.92], [-3.81, 9.88, 16.53], [-1.92, 11.68, 17.1], [-3.81, 7.48, 17.68], [-1.9, 9.3, 18.31], [-3.8, 11.1, 18.9], [-1.9, 6.88, 19.45], [-3.8, 8.69, 20.08], [-1.9, 10.51, 20.7], [-3.8, 6.3, 21.28], [0.0, 3.31, 2.24], [1.9, 1.51, 2.84], [-0.0, 5.71, 3.47], [1.9, 3.9, 4.09], [0.01, 2.12, 4.65], [1.91, 0.32, 5.24], [-0.02, 4.52, 5.86], [1.9, 2.71, 6.48], [0.01, 0.94, 6.99], [1.88, 5.14, 7.61], [-0.02, 3.3, 8.22], [2.02, 1.57, 8.95], [-0.03, 5.77, 9.44], [1.66, 3.96, 9.96], [0.01, 2.14, 10.74], [1.74, 0.06, 11.22], [1.85, 3.21, 12.37], [0.01, 5.07, 12.85], [1.85, 0.86, 13.58], [-0.01, 2.67, 14.09], [1.89, 4.48, 14.68], [-0.01, 0.28, 15.31], [1.88, 2.08, 15.94], [-0.01, 3.88, 16.49], [1.91, 5.67, 17.08], [-0.01, 1.47, 17.69], [1.89, 3.29, 18.31], [-0.0, 5.08, 18.88], [1.9, 0.87, 19.45], [-0.0, 2.68, 20.08], [1.9, 4.5, 20.7], [0.0, 0.29, 21.29], [-0.0, 9.32, 2.25], [1.9, 7.52, 2.84], [0.0, 11.72, 3.46], [1.9, 9.91, 4.08], [-0.01, 8.12, 4.67], [1.89, 6.33, 5.24], [0.01, 10.53, 5.84], [1.94, 8.71, 6.44], [-0.03, 6.93, 7.06], [1.91, 11.15, 7.63], [0.06, 9.29, 8.12], [1.87, 7.48, 8.91], [0.07, 11.96, 9.34], [1.84, 9.87, 9.97], [-1.88, 6.83, 13.58], [1.99, 6.14, 11.19], [1.92, 9.22, 12.37], [-0.05, 11.09, 12.87], [1.91, 6.87, 13.55], [0.04, 8.67, 14.09], [1.89, 10.47, 14.67], [0.01, 6.28, 15.29], [1.91, 8.08, 15.92], [0.0, 9.89, 16.5], [1.9, 11.68, 17.07], [0.0, 7.48, 17.68], [1.9, 9.3, 18.3], [-0.01, 11.1, 18.88], [1.89, 6.88, 19.45], [-0.0, 8.69, 20.07], [1.9, 10.51, 20.7], [-0.0, 6.3, 21.29], [3.8, 9.32, 2.24], [5.7, 7.52, 2.84], [3.8, 11.72, 3.47], [5.7, 9.91, 4.08], [3.8, 8.12, 4.65], [5.7, 6.34, 5.23], [3.8, 10.54, 5.86], [5.68, 8.74, 6.46], [3.79, 6.92, 7.04], [5.68, 11.16, 7.66], [3.77, 9.32, 8.25], [5.68, 7.5, 8.83], [3.77, 11.69, 9.53], [5.68, 9.85, 9.94], [3.76, 8.15, 10.72], [5.71, 6.36, 11.18], [5.71, 9.16, 12.35], [3.81, 10.97, 12.83], [5.69, 6.86, 13.59], [3.8, 8.65, 14.08], [5.7, 10.45, 14.66], [3.79, 6.27, 15.3], [5.69, 8.09, 15.92], [3.8, 9.88, 16.48], [5.7, 11.68, 17.06], [3.8, 7.49, 17.7], [5.7, 9.3, 18.3], [3.8, 11.09, 18.88], [5.69, 6.89, 19.46], [3.8, 8.69, 20.08], [5.7, 10.51, 20.7], [3.8, 6.3, 21.3], [-3.76, 11.77, 9.43], [-1.19, 9.98, 10.25]]}, "notes_on_the_results": {"doubts": ["For In as an interstitial, or on a site beside an interstitial Rh atom, at the boundary: its highest hop along [001] moves 7 atoms at once, by 9.8 Å in all, in a cell only 9.7 Å wide, so its barrier may depend on that width.", "For In as an interstitial, or on a site beside an interstitial Rh atom, at the boundary: its highest hop along [1-30] moves 5 atoms at once, by 8.2 Å in all, in a cell only 9.7 Å wide, so its barrier may depend on that width."]}, "run_times": ["search for forms and paths on the learned potential PET-MAD, 24 runs (107 to 153 atoms): 2 to 3,363 s each on 8 vCPUs (AMD EPYC, AMD EPYC 9755, Intel Xeon).", "search for forms and paths on the learned potential PET-MAD, 3 runs (151 to 153 atoms): 36 to 2,967 s each on 16 vCPUs (AMD EPYC, AMD EPYC 9755).", "force constants on the learned potential PET-MAD, from which DFT's optimiser starts, 18 runs (151 to 153 atoms): 59 to 204 s each on 8 vCPUs (AMD EPYC, AMD EPYC 9755, Intel Xeon).", "r²SCAN relaxations of forms, paths and saddles in the DFT code, 21 runs (151 to 153 atoms): 14 to 152 s each on one H100.", "r²SCAN single point, with a search for lower electronic states, in the DFT code, 26 runs (107 to 153 atoms): 33 to 60 s each on one H100.", "PBEsol stresses of the perfect crystal, for its lattice, in the DFT code (1 atoms): 6 s on 16 vCPUs (AMD EPYC).", "PBEsol single point, with a search for lower electronic states, in the DFT code, 10 runs (151 to 153 atoms): 23 to 33 s each on one H100.", "RPBE stresses of the perfect crystal, for its lattice, in the DFT code (1 atoms): 5 s on 16 vCPUs (AMD EPYC).", "RPBE single point, with a search for lower electronic states, in the DFT code, 10 runs (151 to 153 atoms): 25 to 30 s each on one H100.", "r²SCAN single point, with a search for lower electronic states, in the DFT code, 2 runs (108 to 152 atoms): 39 to 40 s each on one H200.", "PBEsol single point, with a search for lower electronic states, in the DFT code (152 atoms): 24 s on one H200.", "RPBE single point, with a search for lower electronic states, in the DFT code (152 atoms): 23 s on one H200.", "r²SCAN relaxations of forms, paths and saddles in the DFT code, 5 runs (107 to 108 atoms): 296 to 637 s each on 8 vCPUs (AMD EPYC 9755, Intel Xeon 6975P-C).", "PBEsol single point, with a search for lower electronic states, in the DFT code, 4 runs (107 to 108 atoms): 139 to 346 s each on 8 vCPUs (AMD EPYC, AMD EPYC 9755, Intel Xeon).", "RPBE single point, with a search for lower electronic states, in the DFT code, 4 runs (107 to 108 atoms): 259 to 370 s each on 8 vCPUs (AMD EPYC, AMD EPYC 9755, Intel Xeon)."]}